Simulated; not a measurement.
{"formula": "Ti15Si9C", "space_group": "P6_3mc", "property": "Bader charges", "method": {"name": "r²SCAN, with Bader's analysis of the density", "program": "our DFT code", "known_error": "In our tests on over 100 crystals, our DFT code's and VASP's mean charges of an element differed by 0.01 e in the median, and by about 0.3 e at most, in perchlorates, where our DFT code's match a calculation with all the electrons."}, "notes": ["Sites are numbered by element in the order of the structure's list, and are given only where an element's atoms differ by 0.05 e or more.", "A Bader charge is not an oxidation state: in a salt it's usually smaller, and in an alloy it also counts how the atoms share the space.", "Our own script averages the atoms' charges, and gives any maximum of the density on a bond between two like atoms of a non-metal or metalloid to those atoms.", "Electrons between the atoms, as in an electride, count as an atom's unless the density has a maximum there."], "values": {"mean_charges_e": {"Ti": 1.21, "Si": -1.79, "C": -1.99}, "charges_of_unlike_sites_e": {"Ti1": 1.14, "Ti2": 1.32, "Ti3": 1.33, "Ti4": 1.12, "Si1": -1.87, "Si2": -1.76, "Si3": -1.73}, "mean_basin_volumes_Å3": {"Ti": 10.9, "Si": 21.3, "C": 13.3}}, "structure": {"cell": {"a": 12.873, "c": 5.134}, "sites": [["Ti", "6c", 0.0825, 0.9175, 0], ["Ti", "6c", 0.2532, 0.7468, 0.4821], ["Ti", "6c", 0.4131, 0.5869, 0.0015], ["Ti", "12d", 0.0055, 0.3355, 0.243], ["Si", "6c", 0.1314, 0.8686, 0.5061], ["Si", "6c", 0.201, 0.799, 0.9738], ["Si", "6c", 0.4667, 0.5333, 0.4989], ["C", "2b", "1/3", "2/3", 0.2415]], "relaxed_in": "r²SCAN", "starting_structure": "a guess, made by putting other elements into another crystal's structure, and relaxing or resizing it with learned potentials"}, "ground_state": {"method": "r²SCAN", "program": "our DFT code", "energy_above_hull_meV_per_atom": 0, "magnetic_order": "none"}, "run_times": {"this_property": ["Our DFT code, r²SCAN single point with Bader charges (50 atoms, 160 k-points): 77 s on 16 vCPUs (AMD EPYC)."]}}